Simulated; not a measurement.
{"material": "Pm-3m SmRh(110) on P-3m1 CaZn₂P₂(0001)", "family": "metals on semiconductors and insulators", "design": {"substrate": "CaZn2P2", "film": "SmRh", "fit": 1}, "method": "One abrupt interface between two stoichiometric slabs in vacuum, at 0 K, with the film strained to the substrate. Indices are on the axes of each space group's standard setting. Each crystal was relaxed beforehand in r²SCAN+rVV10 in VASP. The learned potential PET-MAD ranked its faces and endings, and with D3 chose the arrangement, and but for magnetic metals and some other magnets set the film's thinning and inner displacements and each slab's far face, which DFT holds as they are. r²SCAN+rVV10 in our DFT code (PAW, 480 eV, dipole correction) relaxed up to 6 Å on each side of the interface, and the same atoms of each slab alone, for up to three pairs of endings. The values are those of the pair with the highest work of separation less the cost of its two cuts, which is the potential's less what the bare slabs gain in DFT. Band edges are those of the unstrained bulk crystals in HSE06, plus any spin–orbit shift from r²SCAN in VASP, lined up by the atoms' potentials in each slab's middle, and followed to the interface along any field there.", "check_against_measurements": {"summary": "The barriers were compared with published measurements on 249 pairs, whatever face was measured and with a pair's two barriers related by its measured gap, and were 0.45 eV off for electrons and 0.53 for holes (root mean square), with the largest misses on wide gaps. Their differences between two substrates under one metal beat predicting none, though for electrons only narrowly without the gaps of over 5 eV, but those between two metals on one substrate didn't: they were 0.44 eV off against 0.38, though 70% of those measured at 0.2 eV or more had the right sign. The works were compared with those of 62 pairs, mostly from liquid drops on ceramics or glass and then raised by 28% (the median by which the solid metals' calculated surface energies exceed their liquids' measured surface tensions), and were 0.76 J/m² too high on average, most of all on nitrides, SiC and diamond, and their differences were worse than predicting none (1.04 against 0.54 J/m²). The dipole is unchecked. Where two metals' barriers were calculated to differ by 0.65 eV or more, the measured difference was typically a third of that, so a ranking of metals is the calculation's, and may not hold in real contacts. The 25 electron barriers that were calculated at 0.6 eV or less, with 1.5 eV or more for holes, were 0.5 eV too low on average. About a fifth of the library was added after this comparison: most of its magnets, ordered alloys and semimetals, every crystal of over 24 atoms, and those with Pr, Nd or a noble gas. Eleven electron barriers with those metals, seven of them Cr's, were then 0.77 eV off, or 0.43 without Cr on BN, which was 2.2 eV too low. Three more were stopped unfinished.", "properties": {"electron barrier": {"bar": "missed, with an error in a change of substrate of 0.63 eV, against a bar of 0.40 and 1.31 for predicting no change", "least_change_taken_as_resolved": "0.65 eV"}, "hole barrier": {"bar": "missed, with an error in a change of substrate of 0.80 eV, against a bar of 0.40 and 1.71 for predicting no change", "least_change_taken_as_resolved": "0.8 eV"}}, "failed": {"a barrier's change between two metals on one substrate": "an error of 0.44 eV, against a bar of 0.40 and 0.38 for predicting no change", "work of separation": "an error in a change of 1.04 J/m², against a bar of 0.45 and 0.54 for predicting no change"}}, "warnings": ["The 4f electrons of Sm are held in the core, as for a trivalent atom, by pslibrary's PAW files with an added f projector that was set by agreement with VASP.", "Nothing tests how far the two crystals would react in time, or whether this interface could be grown. Other faces, endings or oxygen contents can give very different values."], "caution": "Some of these results are doubtful; see the notes after them.", "substrate": {"formula": "CaZn2P2", "space_group": "P-3m1", "lattice_lengths_A": [4.004, 4.004, 6.79], "face": "(0001)", "cells_in_the_ending": 1, "outer_planes_before_relaxing": "Zn, P at 0.7 Å, Ca at 2.5 Å", "on_the_relaxed_bare_face": "each element's outermost atom lies at a depth of 0.0 Å for Zn, 0.4 Å for P and 2.3 Å for Ca", "hse06_gap_eV": 1.5, "r2scan_rvv10_gap_without_spin_orbit_coupling_eV": 1.08, "spin_orbit_coupling_included": true, "bare_ionisation_energy_eV": 4.83, "bare_electron_affinity_eV": 3.34}, "film": {"formula": "SmRh", "space_group": "Pm-3m", "lattice_lengths_A": [3.468, 3.468, 3.468], "face": "(110)", "cells_in_the_ending": 1, "outer_planes_before_relaxing": "SmRh, SmRh at 2.5 Å", "on_the_relaxed_bare_face": "each element's outermost atom lies at a depth of 0.0 Å for Sm and 0.3 Å for Rh", "note": "The lattice lengths are the unstrained crystal's, and the bare levels the strained film's.", "bare_work_function_eV": 3.51}, "fit": "4 cells of SmRh(110) on 5 of CaZn₂P₂(0001), with [001] along [1-100], in 69.4 Å² and 140 atoms; the film is strained by +2.0% and +0.0% in the plane and −0.9% along its normal", "values": {"electron_barrier_eV": 0.54, "hole_barrier_eV": 0.96, "work_of_separation_J_per_m2": 1.84, "shortest_distance_across_A": 2.48, "interface_dipole_eV": -0.36}, "standard_errors": {}, "definitions": {"electron_barrier_eV": "The substrate's conduction edge less the Fermi level.", "hole_barrier_eV": "The Fermi level less the substrate's valence edge.", "work_of_separation_J_per_m2": "The energy to part the interface into two relaxed slabs, with the film still strained.", "shortest_distance_across_A": "The shortest distance between an atom of the substrate and one of the film.", "interface_dipole_eV": "How far joining raises the film's levels against the substrate's, from where a common vacuum level puts them."}, "search": ["the learned potential PET-MAD, with D3's dispersion, relaxed 32 placings, and has a work of separation of 2.02 J/m² for this one", "CaZn₂P₂ ends, before relaxing and in one cell of its face, in Zn, P at 0.7 Å, Ca at 2.5 Å", "SmRh ends, before relaxing and in one cell of its face, in SmRh, SmRh at 2.5 Å", "the potential has no spin, and was given Y in place of Sm"], "other_endings": [], "bonding": "shortest distance across 2.48 Å (Rh–Zn, the film's atom first); contacts within 1.17 times their covalent radii and 0.7 Å of both atoms' shortest: Rh–Zn 5.8 per nm² at 2.48–2.64 Å, Rh–P 2.9 per nm² at 2.53–2.54 Å, Sm–P 7.2 per nm² at 2.98–3.11 Å, Sm–Zn 11.5 per nm² at 2.98–3.25 Å", "structure": {"cell_A": [[0.0, 6.935, 0.0], [-10.009, -3.467, 0.0], [0.0, 0.0, 50.4]], "symbols": "Zn P Ca P Zn Zn P Ca P Zn Zn P Ca P Zn Zn P Ca P Zn Zn P Ca P Zn Zn P Ca P Zn Zn P Ca P Zn Zn P Ca P Zn Zn P Ca P Zn Zn P Ca P Zn Zn P Ca P Zn Zn P Ca P Zn Zn P Ca P Zn Zn P Ca P Zn Zn P Ca P Zn Zn P Ca P Zn Zn P Ca P Zn Zn P Ca P Zn Zn P Ca P Zn Zn P Ca P Zn Sm Rh Sm Rh Sm Rh Sm Rh Sm Rh Sm Rh Sm Rh Sm Rh Sm Rh Sm Rh Sm Rh Sm Rh Sm Rh Sm Rh Sm Rh Sm Rh Sm Rh Sm Rh Sm Rh Sm Rh", "substrate_atoms": 100, "positions_from_the_learned_potential_A": [[-6.01, 1.16, 6.95], [-8.01, 2.31, 7.3], [-8.01, -0.0, 9.21], [-6.01, 1.16, 10.98], [-8.01, 2.31, 11.68], [-6.01, 1.16, 13.49], [-8.01, 2.31, 14.19], [-8.01, -0.0, 15.98], [-6.01, 1.16, 17.77], [-8.01, 2.31, 18.47], [-6.01, 1.16, 20.28], [-8.01, 2.31, 20.98], [-8.01, -0.0, 22.77], [-6.01, 1.16, 24.56], [-8.01, 2.31, 25.26], [-6.01, 1.16, 27.07], [-8.02, 2.3, 27.78], [-7.98, -0.01, 29.56], [-5.96, 1.1, 31.65], [-7.92, 2.32, 31.88], [-2.0, 1.16, 6.95], [-4.01, 2.31, 7.3], [-4.0, -0.0, 9.21], [-2.0, 1.16, 10.98], [-4.0, 2.31, 11.68], [-2.0, 1.16, 13.49], [-4.0, 2.31, 14.19], [-4.0, -0.0, 15.98], [-2.0, 1.16, 17.77], [-4.0, 2.31, 18.47], [-2.0, 1.16, 20.28], [-4.0, 2.31, 20.98], [-4.0, -0.0, 22.77], [-2.0, 1.16, 24.56], [-4.0, 2.31, 25.26], [-2.0, 1.16, 27.07], [-4.0, 2.31, 27.79], [-4.0, -0.02, 29.54], [-2.05, 1.11, 31.66], [-4.01, 2.32, 31.53], [-4.01, 4.62, 6.95], [-6.01, -1.16, 7.3], [-6.01, 3.47, 9.21], [-4.0, 4.62, 10.98], [-6.01, -1.16, 11.68], [-4.0, 4.62, 13.49], [-6.01, -1.16, 14.19], [-6.01, 3.47, 15.98], [-4.0, 4.62, 17.77], [-6.01, -1.16, 18.47], [-4.0, 4.62, 20.28], [-6.01, -1.16, 20.98], [-6.01, 3.47, 22.77], [-4.0, 4.62, 24.56], [-6.01, -1.16, 25.26], [-4.0, 4.62, 27.07], [-6.01, -1.15, 27.77], [-6.06, 3.48, 29.49], [-4.0, 4.61, 31.23], [-5.99, -1.3, 32.03], [-8.01, -2.31, 6.95], [-0.0, 2.31, 7.3], [-0.0, -0.0, 9.21], [-8.01, -2.31, 10.98], [0.0, 2.31, 11.68], [-8.01, -2.31, 13.49], [0.0, 2.31, 14.19], [0.0, 0.0, 15.98], [-8.01, -2.31, 17.77], [0.0, 2.31, 18.47], [-8.01, -2.31, 20.28], [0.0, 2.31, 20.98], [0.0, 0.0, 22.77], [-8.01, -2.31, 24.56], [0.0, 2.31, 25.26], [-8.01, -2.31, 27.07], [-10.0, -1.16, 27.78], [-0.02, 6.92, 29.56], [-8.05, -2.3, 31.37], [-0.08, 2.32, 31.89], [-0.0, 4.62, 6.95], [-2.0, 5.78, 7.3], [-2.0, 3.47, 9.21], [-0.0, 4.62, 10.98], [-2.0, 5.78, 11.68], [0.0, 4.62, 13.49], [-2.0, 5.78, 14.19], [-2.0, 3.47, 15.98], [0.0, 4.62, 17.77], [-2.0, 5.78, 18.47], [0.0, 4.62, 20.28], [-2.0, 5.78, 20.98], [-2.0, 3.47, 22.77], [0.0, 4.62, 24.56], [-2.0, 5.78, 25.26], [0.0, 4.62, 27.07], [-2.0, 5.78, 27.78], [-1.95, 3.48, 29.49], [-9.96, 1.17, 31.38], [-2.03, 5.64, 32.03], [-4.0, 0.37, 43.45], [-1.5, 5.57, 43.24], [-1.5, 0.37, 41.09], [-4.0, -1.36, 41.18], [-4.0, 0.37, 38.77], [-1.5, 5.57, 38.77], [-1.53, 0.38, 36.45], [-4.0, -1.36, 36.4], [-4.0, 0.34, 33.96], [-1.34, 5.55, 34.41], [-9.0, -3.1, 43.45], [-6.5, 2.1, 43.24], [-6.5, 3.84, 41.09], [-9.01, 2.1, 41.18], [-9.0, -3.1, 38.77], [-6.5, 2.11, 38.77], [-6.5, 3.81, 36.47], [-8.98, 2.11, 36.43], [-9.03, -3.04, 34.11], [-6.46, 2.03, 34.04], [-4.0, 3.84, 43.45], [-1.5, 2.1, 43.24], [-1.5, 3.84, 41.09], [-4.0, 2.1, 41.18], [-4.0, 3.84, 38.77], [-1.5, 2.11, 38.77], [-1.5, 3.81, 36.47], [-4.0, 2.08, 36.32], [-4.0, 3.91, 34.11], [-1.52, 2.02, 34.06], [-9.0, 0.37, 43.45], [-6.5, -1.36, 43.24], [-6.5, 0.37, 41.09], [-9.01, -1.36, 41.18], [-9.0, 0.37, 38.77], [-6.5, -1.36, 38.77], [-6.46, 0.39, 36.45], [-9.02, -1.35, 36.43], [-8.96, 0.43, 34.11], [-6.64, -1.38, 34.42]], "relaxed_positions_A": [[-6.01, 1.16, 6.95], [-8.01, 2.31, 7.3], [-8.01, -0.0, 9.21], [-6.01, 1.16, 10.98], [-8.01, 2.31, 11.68], [-6.01, 1.16, 13.49], [-8.01, 2.31, 14.19], [-8.01, 0.0, 15.98], [-6.01, 1.16, 17.77], [-8.01, 2.31, 18.47], [-6.01, 1.16, 20.28], [-8.01, 2.31, 20.98], [-8.01, 0.0, 22.77], [-6.01, 1.16, 24.56], [-8.01, 2.31, 25.26], [-6.01, 1.16, 27.07], [-8.01, 2.31, 27.76], [-7.99, -0.02, 29.54], [-5.96, 1.11, 31.73], [-7.93, 2.31, 31.84], [-2.0, 1.16, 6.95], [-4.01, 2.31, 7.3], [-4.0, -0.0, 9.21], [-2.0, 1.16, 10.98], [-4.0, 2.31, 11.68], [-2.0, 1.16, 13.49], [-4.0, 2.31, 14.19], [-4.0, 0.0, 15.98], [-2.0, 1.16, 17.77], [-4.0, 2.31, 18.47], [-2.0, 1.16, 20.28], [-4.0, 2.31, 20.98], [-4.0, 0.0, 22.77], [-2.0, 1.16, 24.56], [-4.0, 2.31, 25.26], [-2.0, 1.16, 27.07], [-4.0, 2.3, 27.79], [-4.0, -0.04, 29.58], [-2.05, 1.12, 31.74], [-4.01, 2.33, 31.49], [-4.01, 4.62, 6.95], [-6.01, -1.16, 7.3], [-6.01, 3.47, 9.21], [-4.0, 4.62, 10.98], [-6.01, -1.16, 11.68], [-4.0, 4.62, 13.49], [-6.01, -1.16, 14.19], [-6.01, 3.47, 15.98], [-4.0, 4.62, 17.77], [-6.01, -1.16, 18.47], [-4.0, 4.62, 20.28], [-6.01, -1.16, 20.98], [-6.01, 3.47, 22.77], [-4.0, 4.62, 24.56], [-6.01, -1.16, 25.26], [-4.0, 4.62, 27.07], [-6.0, -1.15, 27.77], [-6.04, 3.51, 29.51], [-4.0, 4.63, 31.28], [-6.08, -1.35, 32.17], [-8.01, -2.31, 6.95], [-0.0, 2.31, 7.3], [-0.0, -0.0, 9.21], [-8.01, -2.31, 10.98], [0.0, 2.31, 11.68], [-8.01, -2.31, 13.49], [0.0, 2.31, 14.19], [0.0, 0.0, 15.98], [-8.01, -2.31, 17.77], [0.0, 2.31, 18.47], [-8.01, -2.31, 20.28], [0.0, 2.31, 20.98], [0.0, 0.0, 22.77], [-8.01, -2.31, 24.56], [0.0, 2.31, 25.26], [-8.01, -2.31, 27.07], [-10.01, -1.16, 27.76], [-0.02, 6.91, 29.54], [-8.07, -2.32, 31.27], [-0.08, 2.31, 31.84], [-0.0, 4.62, 6.95], [-2.0, 5.78, 7.3], [-2.0, 3.47, 9.21], [-0.0, 4.62, 10.98], [-2.0, 5.78, 11.68], [0.0, 4.62, 13.49], [-2.0, 5.78, 14.19], [-2.0, 3.47, 15.98], [0.0, 4.62, 17.77], [-2.0, 5.78, 18.47], [0.0, 4.62, 20.28], [-2.0, 5.78, 20.98], [-2.0, 3.47, 22.77], [0.0, 4.62, 24.56], [-2.0, 5.78, 25.26], [0.0, 4.62, 27.07], [-2.01, 5.79, 27.77], [-1.97, 3.51, 29.51], [-9.94, 1.15, 31.27], [-1.93, 5.59, 32.17], [-4.0, 0.37, 43.68], [-1.5, 5.57, 43.47], [-1.5, 0.37, 41.32], [-4.0, -1.37, 41.4], [-4.0, 0.37, 39.0], [-1.5, 5.57, 39.0], [-1.53, 0.38, 36.6], [-4.0, -1.39, 36.54], [-4.0, 0.24, 33.98], [-1.3, 5.57, 34.57], [-9.0, -3.1, 43.68], [-6.51, 2.1, 43.47], [-6.5, 3.83, 41.32], [-9.01, 2.1, 41.4], [-9.01, -3.1, 39.0], [-6.5, 2.1, 39.0], [-6.48, 3.81, 36.62], [-8.97, 2.11, 36.59], [-8.98, -3.04, 34.14], [-6.52, 1.97, 34.04], [-4.0, 3.83, 43.68], [-1.5, 2.1, 43.47], [-1.5, 3.83, 41.32], [-4.0, 2.1, 41.4], [-4.0, 3.83, 39.0], [-1.5, 2.1, 39.0], [-1.51, 3.81, 36.62], [-4.0, 2.04, 36.42], [-4.0, 3.85, 34.16], [-1.46, 1.97, 34.06], [-9.0, 0.37, 43.68], [-6.51, -1.37, 43.47], [-6.5, 0.37, 41.32], [-9.01, -1.37, 41.4], [-9.01, 0.37, 39.0], [-6.5, -1.37, 39.0], [-6.47, 0.39, 36.6], [-9.03, -1.35, 36.58], [-9.02, 0.43, 34.13], [-6.68, -1.36, 34.58]], "largest_force_eV_per_A": 0.039}, "notes_on_the_results": {"known_limit": "Against measurements of liquid metals on crystals with a gap, this method's works of separation did worse than predicting no change. They are those of ideal, clean faces, and can be many times the measured ones, above all on diamond, SiC and nitrides. Where our DFT code holds a lanthanide's 4f shell in the core, it uses pslibrary's PAW files with an added f projector. That projector was set by agreement with VASP, so a repeat in VASP isn't wholly independent. "}, "run_times": ["structure search with the learned potential PET-MAD and D3 (140 atoms): 183 s on 16 vCPUs (AMD EPYC).", "r²SCAN+rVV10 potentials and edges of a bulk crystal in our DFT code (5 atoms): 6 s on 16 vCPUs (AMD EPYC).", "HSE06 band edges of a bulk crystal in our DFT code (5 atoms): 8 s on 16 vCPUs (AMD EPYC).", "r²SCAN+rVV10 relaxation of a slab in our DFT code, 3 runs (40 to 140 atoms): 66 to 668 s each on 16 vCPUs (AMD EPYC).", "r²SCAN+rVV10 single point of a slab in our DFT code (140 atoms): 379 s on 60 vCPUs (Intel Xeon).", "r²SCAN+rVV10 single point of a slab in our DFT code, 2 runs (40 to 100 atoms): 27 to 340 s each on 16 vCPUs (AMD EPYC, Intel Xeon)."]}